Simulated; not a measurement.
{"material": "Pm-3m PrCd(111) on P-3m1 HfS₂(0001)", "family": "metals on semiconductors and insulators", "design": {"substrate": "HfS2", "film": "PrCd", "fit": 1}, "method": "One abrupt interface between two stoichiometric slabs in vacuum, at 0 K, with the film strained to the substrate. Indices are on the axes of each space group's standard setting. Each crystal was relaxed beforehand in r²SCAN+rVV10 in VASP. The learned potential PET-MAD ranked its faces and endings, and with D3 chose the arrangement, and but for magnetic metals and some other magnets set the film's thinning and inner displacements and each slab's far face, which DFT holds as they are. r²SCAN+rVV10 in our DFT code (PAW, 480 eV, dipole correction) relaxed up to 6 Å on each side of the interface, and the same atoms of each slab alone, for up to three pairs of endings. The values are those of the pair with the highest work of separation less the cost of its two cuts, which is the potential's less what the bare slabs gain in DFT. Band edges are those of the unstrained bulk crystals in HSE06, plus any spin–orbit shift from r²SCAN in VASP, lined up by the atoms' potentials in each slab's middle, and followed to the interface along any field there.", "check_against_measurements": {"summary": "The barriers were compared with published measurements on 249 pairs, whatever face was measured and with a pair's two barriers related by its measured gap, and were 0.45 eV off for electrons and 0.53 for holes (root mean square), with the largest misses on wide gaps. Their differences between two substrates under one metal beat predicting none, though for electrons only narrowly without the gaps of over 5 eV, but those between two metals on one substrate didn't: they were 0.44 eV off against 0.38, though 70% of those measured at 0.2 eV or more had the right sign. The works were compared with those of 62 pairs, mostly from liquid drops on ceramics or glass and then raised by 28% (the median by which the solid metals' calculated surface energies exceed their liquids' measured surface tensions), and were 0.76 J/m² too high on average, most of all on nitrides, SiC and diamond, and their differences were worse than predicting none (1.04 against 0.54 J/m²). The dipole is unchecked. Where two metals' barriers were calculated to differ by 0.65 eV or more, the measured difference was typically a third of that, so a ranking of metals is the calculation's, and may not hold in real contacts. The 25 electron barriers that were calculated at 0.6 eV or less, with 1.5 eV or more for holes, were 0.5 eV too low on average. About a fifth of the library was added after this comparison: most of its magnets, ordered alloys and semimetals, every crystal of over 24 atoms, and those with Pr, Nd or a noble gas. Eleven electron barriers with those metals, seven of them Cr's, were then 0.77 eV off, or 0.43 without Cr on BN, which was 2.2 eV too low. Three more were stopped unfinished.", "properties": {"electron barrier": {"bar": "missed, with an error in a change of substrate of 0.63 eV, against a bar of 0.40 and 1.31 for predicting no change", "least_change_taken_as_resolved": "0.65 eV"}, "hole barrier": {"bar": "missed, with an error in a change of substrate of 0.80 eV, against a bar of 0.40 and 1.71 for predicting no change", "least_change_taken_as_resolved": "0.8 eV"}}, "failed": {"a barrier's change between two metals on one substrate": "an error of 0.44 eV, against a bar of 0.40 and 0.38 for predicting no change", "work of separation": "an error in a change of 1.04 J/m², against a bar of 0.45 and 0.54 for predicting no change"}}, "known_limit": "Against measurements of liquid metals on crystals with a gap, this method's works of separation did worse than predicting no change. They are those of ideal, clean faces, and can be many times the measured ones, above all on diamond, SiC and nitrides.", "warnings": ["The 4f electrons of Pr are held in the core, as for a trivalent atom, by pslibrary's PAW files with an added f projector that was set by agreement with VASP.", "Nothing tests how far the two crystals would react in time, or whether this interface could be grown. Other faces, endings or oxygen contents can give very different values."], "caution": "Some of these results are doubtful; see the notes after them.", "substrate": {"formula": "HfS2", "space_group": "P-3m1", "lattice_lengths_A": [3.63, 3.63, 5.885], "face": "(0001)", "cells_in_the_ending": 1, "outer_planes_before_relaxing": "S, Hf at 1.4 Å, S at 2.9 Å", "on_the_relaxed_bare_face": "each element's outermost atom lies at a depth of 0.0 Å for S and 1.4 Å for Hf", "hse06_gap_eV": 1.85, "r2scan_rvv10_gap_without_spin_orbit_coupling_eV": 1.33, "spin_orbit_coupling_included": true, "bare_ionisation_energy_eV": 6.81, "bare_electron_affinity_eV": 4.96}, "film": {"formula": "PrCd", "space_group": "Pm-3m", "lattice_lengths_A": [3.85, 3.85, 3.85], "face": "(111)", "cells_in_the_ending": 1, "outer_planes_before_relaxing": "Pr, Cd at 1.1 Å, Pr at 2.2 Å", "on_the_relaxed_bare_face": "each element's outermost atom lies at a depth of 0.0 Å for Pr and 0.9 Å for Cd", "note": "The lattice lengths are the unstrained crystal's, and the bare levels the strained film's.", "bare_work_function_eV": 2.55}, "fit": "4 cells of PrCd(111) on 9 of HfS₂(0001), with [1-10] along [11-20], in 102.7 Å² and 156 atoms; the film is strained by +0.0% and +0.0% in the plane and +0.1% along its normal", "values": {"electron_barrier_eV": 0.26, "hole_barrier_eV": 1.59, "work_of_separation_J_per_m2": 1.53, "shortest_distance_across_A": 2.75, "interface_dipole_eV": -2.67}, "standard_errors": {"electron_barrier_eV": 0.2, "hole_barrier_eV": 0.2, "interface_dipole_eV": 0.2}, "definitions": {"electron_barrier_eV": "The substrate's conduction edge less the Fermi level.", "hole_barrier_eV": "The Fermi level less the substrate's valence edge.", "work_of_separation_J_per_m2": "The energy to part the interface into two relaxed slabs, with the film still strained.", "shortest_distance_across_A": "The shortest distance between an atom of the substrate and one of the film.", "interface_dipole_eV": "How far joining raises the film's levels against the substrate's, from where a common vacuum level puts them.", "standard_errors": "Rough allowances for tied endings, a field in a slab, charge in r²SCAN's bands or a semimetal's gap on the k-mesh. They aren't statistical, and leave out the method's own error."}, "search": ["the learned potential PET-MAD, with D3's dispersion, relaxed 32 placings of 2 pairs of endings, and has a work of separation of 1.61 J/m² for this one", "HfS₂ ends, before relaxing and in one cell of its face, in S, Hf at 1.4 Å, S at 2.9 Å", "PrCd ends, before relaxing and in one cell of its face, in Pr, Cd at 1.1 Å, Pr at 2.2 Å", "the potential has no spin, and was given La in place of Pr"], "other_endings": ["in the same DFT with PrCd ending in Cd, Pr at 1.1 Å, Cd at 2.2 Å, which ranks 0.39 J/m² behind: electron barrier 0.23 eV, hole barrier 1.62 eV, dipole −1.49 eV and work of separation 1.17 J/m², with a bare work function of 3.70 eV for PrCd and Pr–S nearest across (its joined cell's furthest atom, of Pr, moved 1.89 Å; less sure, for charge in r²SCAN's own bands and a rearranged joined cell)"], "bonding": "shortest distance across 2.75 Å (Pr–S, the film's atom first); contacts within 1.17 times their covalent radii and 0.7 Å of both atoms' shortest: Pr–S 11.7 per nm² at 2.75–2.95 Å, Pr–Hf 1.0 per nm² at 3.60 Å", "structure": {"cell_A": [[10.889, 0.0, 0.0], [-5.445, 9.431, 0.0], [0.0, 0.0, 48.0]], "symbols": "S Hf S S Hf S S Hf S S Hf S S Hf S S Hf S S Hf S S Hf S S Hf S S Hf S S Hf S S Hf S S Hf S S Hf S S Hf S S Hf S S Hf S S Hf S S Hf S S Hf S S Hf S S Hf S S Hf S S Hf S S Hf S S Hf S S Hf S S Hf S S Hf S S Hf S S Hf S S Hf S S Hf S S Hf S S Hf S S Hf S Cd Pr Cd Pr Cd Pr Cd Pr Cd Pr Cd Pr Cd Pr Cd Pr Cd Pr Cd Pr Cd Pr Cd Pr Cd Pr Cd Pr Cd Pr Cd Pr Cd Pr Cd Pr Cd Pr Cd Pr Cd Pr Cd Pr Cd Pr Cd Pr", "substrate_atoms": 108, "positions_from_the_learned_potential_A": [[1.81, 1.04, 6.53], [5.44, 9.42, 7.96], [-0.0, 2.09, 9.4], [1.81, 1.05, 12.41], [0.0, 0.0, 13.85], [-0.0, 2.1, 15.28], [1.81, 1.05, 18.3], [0.0, 0.0, 19.73], [-0.0, 2.1, 21.17], [1.81, 1.03, 24.09], [-5.42, 9.42, 25.54], [0.02, 2.12, 27.04], [-0.0, 4.18, 6.53], [9.07, 3.13, 7.96], [-1.82, 5.23, 9.4], [-0.0, 4.19, 12.41], [-1.81, 3.14, 13.85], [-1.81, 5.24, 15.28], [-0.0, 4.19, 18.3], [-1.81, 3.14, 19.73], [-1.81, 5.24, 21.17], [-0.03, 4.22, 24.09], [-1.83, 3.2, 25.54], [-1.75, 5.21, 27.16], [-1.82, 7.33, 6.53], [7.25, 6.27, 7.96], [-3.63, 8.38, 9.4], [-1.81, 7.33, 12.41], [-3.63, 6.29, 13.85], [-3.63, 8.38, 15.28], [-1.81, 7.33, 18.3], [-3.63, 6.29, 19.73], [-3.63, 8.38, 21.17], [-1.87, 7.32, 24.17], [-3.64, 6.3, 25.7], [-3.63, 8.47, 27.16], [5.44, 1.04, 6.53], [-1.82, 9.42, 7.96], [3.63, 2.09, 9.4], [5.44, 1.05, 12.41], [3.63, 0.0, 13.85], [3.63, 2.1, 15.28], [5.44, 1.05, 18.3], [3.63, 0.0, 19.73], [3.63, 2.1, 21.17], [5.37, 1.1, 24.1], [-1.86, 9.42, 25.54], [3.6, 2.12, 27.04], [3.63, 4.18, 6.53], [1.81, 3.13, 7.96], [1.81, 5.23, 9.4], [3.63, 4.19, 12.41], [1.81, 3.14, 13.85], [1.81, 5.24, 15.28], [3.63, 4.19, 18.3], [1.81, 3.14, 19.73], [1.81, 5.24, 21.17], [3.65, 4.22, 24.09], [1.81, 3.16, 25.43], [1.81, 5.22, 27.04], [1.81, 7.33, 6.53], [-0.01, 6.27, 7.96], [-0.0, 8.38, 9.4], [1.81, 7.33, 12.41], [-0.0, 6.29, 13.85], [-0.0, 8.38, 15.28], [1.81, 7.33, 18.3], [-0.0, 6.29, 19.73], [-0.0, 8.38, 21.17], [1.81, 7.27, 24.1], [-0.04, 6.28, 25.53], [0.09, 8.45, 26.96], [9.07, 1.04, 6.53], [1.81, 9.42, 7.96], [7.26, 2.09, 9.4], [9.07, 1.05, 12.41], [7.26, 0.0, 13.85], [7.26, 2.1, 15.28], [9.07, 1.05, 18.3], [7.26, 0.0, 19.73], [7.26, 2.1, 21.17], [9.14, 1.1, 24.1], [7.25, 0.01, 25.33], [7.26, 2.0, 26.95], [7.26, 4.18, 6.53], [5.44, 3.13, 7.96], [5.44, 5.23, 9.4], [7.26, 4.19, 12.41], [5.44, 3.14, 13.85], [5.44, 5.24, 15.28], [7.26, 4.19, 18.3], [5.44, 3.14, 19.73], [5.44, 5.24, 21.17], [7.26, 4.26, 24.17], [5.44, 3.2, 25.54], [5.38, 5.22, 27.16], [5.44, 7.33, 6.53], [3.62, 6.27, 7.96], [3.63, 8.38, 9.4], [5.44, 7.33, 12.41], [3.63, 6.29, 13.85], [3.63, 8.38, 15.28], [5.44, 7.33, 18.3], [3.63, 6.29, 19.73], [3.63, 8.38, 21.17], [5.49, 7.32, 24.17], [3.67, 6.28, 25.54], [3.53, 8.45, 26.96], [9.96, 1.57, 41.47], [1.79, 9.43, 40.63], [7.23, 3.14, 39.7], [9.95, 1.58, 38.31], [7.24, 0.01, 37.28], [7.24, 3.15, 36.09], [9.96, 1.58, 34.98], [7.23, 0.01, 33.86], [7.25, 3.16, 32.46], [9.92, 1.55, 31.6], [7.25, 0.01, 30.5], [7.26, 3.91, 28.95], [4.51, 1.57, 41.47], [-3.66, 9.43, 40.63], [1.78, 3.14, 39.7], [4.51, 1.58, 38.31], [1.79, 0.01, 37.28], [1.79, 3.15, 36.09], [4.51, 1.58, 34.98], [1.81, 0.05, 33.96], [1.8, 3.16, 32.46], [4.58, 1.55, 31.6], [1.81, 0.07, 30.76], [1.8, 3.16, 29.08], [7.23, 6.29, 41.47], [4.51, 4.71, 40.63], [4.51, 7.86, 39.7], [7.23, 6.29, 38.31], [4.51, 4.73, 37.28], [4.51, 7.87, 36.09], [7.24, 6.3, 34.98], [4.49, 4.7, 33.96], [4.52, 7.87, 32.48], [7.25, 6.3, 31.78], [4.49, 4.7, 30.76], [5.19, 7.5, 28.96], [1.79, 6.29, 41.47], [-0.94, 4.71, 40.63], [-0.94, 7.86, 39.7], [1.79, 6.29, 38.31], [-0.93, 4.73, 37.28], [-0.93, 7.87, 36.09], [1.79, 6.3, 34.98], [-0.89, 4.71, 33.96], [-0.92, 7.87, 32.45], [1.81, 6.36, 31.6], [-0.87, 4.7, 30.76], [-1.56, 7.5, 28.96]], "relaxed_positions_A": [[1.81, 1.04, 6.53], [5.44, 9.42, 7.96], [-0.0, 2.09, 9.4], [1.81, 1.05, 12.41], [0.0, 0.0, 13.85], [0.0, 2.1, 15.28], [1.81, 1.05, 18.3], [0.0, 0.0, 19.73], [0.0, 2.1, 21.17], [1.82, 1.07, 24.14], [-5.41, 9.42, 25.58], [-0.01, 2.1, 27.11], [-0.0, 4.18, 6.53], [9.07, 3.13, 7.96], [-1.82, 5.23, 9.4], [0.0, 4.19, 12.41], [-1.81, 3.14, 13.85], [-1.81, 5.24, 15.28], [0.0, 4.19, 18.3], [-1.81, 3.14, 19.73], [-1.81, 5.24, 21.17], [0.0, 4.2, 24.14], [-1.82, 3.18, 25.58], [-1.76, 5.22, 27.17], [-1.82, 7.33, 6.53], [7.25, 6.27, 7.96], [-3.63, 8.38, 9.4], [-1.81, 7.33, 12.41], [-3.63, 6.29, 13.85], [-3.63, 8.38, 15.28], [-1.81, 7.33, 18.3], [-3.63, 6.29, 19.73], [-3.63, 8.38, 21.17], [-1.85, 7.33, 24.2], [-3.63, 6.3, 25.72], [-3.64, 8.44, 27.17], [5.44, 1.04, 6.53], [-1.82, 9.42, 7.96], [3.63, 2.09, 9.4], [5.44, 1.05, 12.41], [3.63, 0.0, 13.85], [3.63, 2.1, 15.28], [5.44, 1.05, 18.3], [3.63, 0.0, 19.73], [3.63, 2.1, 21.17], [5.38, 1.09, 24.13], [-1.85, 9.42, 25.58], [3.64, 2.1, 27.12], [3.63, 4.18, 6.53], [1.81, 3.13, 7.96], [1.81, 5.23, 9.4], [3.63, 4.19, 12.41], [1.81, 3.14, 13.85], [1.81, 5.24, 15.28], [3.63, 4.19, 18.3], [1.81, 3.14, 19.73], [1.81, 5.24, 21.17], [3.62, 4.19, 24.14], [1.81, 3.15, 25.57], [1.82, 5.26, 27.11], [1.81, 7.33, 6.53], [-0.01, 6.27, 7.96], [-0.0, 8.38, 9.4], [1.81, 7.33, 12.41], [0.0, 6.29, 13.85], [0.0, 8.38, 15.28], [1.81, 7.33, 18.3], [0.0, 6.29, 19.73], [0.0, 8.38, 21.17], [1.81, 7.28, 24.12], [-0.03, 6.28, 25.58], [0.09, 8.44, 27.01], [9.07, 1.04, 6.53], [1.81, 9.42, 7.96], [7.26, 2.09, 9.4], [9.07, 1.05, 12.41], [7.26, 0.0, 13.85], [7.26, 2.1, 15.28], [9.07, 1.05, 18.3], [7.26, 0.0, 19.73], [7.26, 2.1, 21.17], [9.13, 1.09, 24.12], [7.26, 0.01, 25.4], [7.26, 2.0, 27.01], [7.26, 4.18, 6.53], [5.44, 3.13, 7.96], [5.44, 5.23, 9.4], [7.26, 4.19, 12.41], [5.44, 3.14, 13.85], [5.44, 5.24, 15.28], [7.26, 4.19, 18.3], [5.44, 3.14, 19.73], [5.44, 5.24, 21.17], [7.25, 4.24, 24.2], [5.44, 3.19, 25.59], [5.39, 5.23, 27.17], [5.44, 7.33, 6.53], [3.62, 6.27, 7.96], [3.63, 8.38, 9.4], [5.44, 7.33, 12.41], [3.63, 6.29, 13.85], [3.63, 8.38, 15.28], [5.44, 7.33, 18.3], [3.63, 6.29, 19.73], [3.63, 8.38, 21.17], [5.48, 7.32, 24.2], [3.66, 6.28, 25.58], [3.54, 8.44, 27.0], [9.95, 1.59, 41.33], [1.78, 9.44, 40.49], [7.22, 3.16, 39.55], [9.95, 1.59, 38.16], [7.23, 0.03, 37.14], [7.23, 3.17, 35.94], [9.95, 1.59, 34.83], [7.24, 0.02, 33.78], [7.25, 3.15, 32.47], [9.93, 1.56, 31.52], [7.28, -0.0, 30.46], [7.25, 3.93, 28.98], [4.51, 1.59, 41.33], [-3.66, 9.44, 40.49], [1.78, 3.16, 39.55], [4.5, 1.59, 38.16], [1.79, 0.03, 37.14], [1.79, 3.17, 35.94], [4.51, 1.59, 34.83], [1.79, 0.04, 33.86], [1.82, 3.14, 32.55], [4.59, 1.55, 31.52], [1.81, 0.07, 30.68], [1.81, 3.15, 29.17], [7.23, 6.3, 41.33], [4.5, 4.73, 40.49], [4.5, 7.87, 39.55], [7.23, 6.31, 38.16], [4.51, 4.74, 37.14], [4.51, 7.88, 35.94], [7.23, 6.31, 34.83], [4.5, 4.73, 33.86], [4.51, 7.88, 32.47], [7.24, 6.31, 31.75], [4.48, 4.7, 30.68], [5.19, 7.49, 29.0], [1.78, 6.3, 41.33], [-0.94, 4.73, 40.49], [-0.95, 7.87, 39.55], [1.78, 6.31, 38.16], [-0.94, 4.74, 37.14], [-0.94, 7.88, 35.94], [1.79, 6.31, 34.83], [-0.91, 4.72, 33.86], [-0.91, 7.87, 32.47], [1.8, 6.35, 31.52], [-0.89, 4.71, 30.68], [-1.59, 7.48, 28.98]], "largest_force_eV_per_A": 0.021}, "notes_on_the_results": {"warnings": ["The Fermi level has reached r²SCAN's own conduction band, whose carriers hold it back, so the barriers are less sure. The edges are read just behind the relaxed atoms."]}, "run_times": ["structure search with the learned potential PET-MAD and D3 (156 atoms): 143 s on 16 vCPUs (AMD EPYC).", "r²SCAN+rVV10 potentials and edges of a bulk crystal in our DFT code (3 atoms): 5 s on 16 vCPUs (AMD EPYC).", "HSE06 band edges of a bulk crystal in our DFT code (3 atoms): 8 s on 16 vCPUs (AMD EPYC).", "r²SCAN+rVV10 relaxation of a slab in our DFT code, 5 runs (48 to 156 atoms): 42 to 682 s each on 16 vCPUs (Intel Xeon).", "r²SCAN+rVV10 single point of a slab in our DFT code, 2 runs (156 atoms): 289 to 376 s each on 60 vCPUs (AMD EPYC, Intel Xeon).", "r²SCAN+rVV10 single point of a slab in our DFT code, 3 runs (48 to 108 atoms): 73 to 121 s each on 16 vCPUs (AMD EPYC, Intel Xeon)."]}